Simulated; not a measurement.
{"material": "R3c BiAlO₃(11-20) on F-43m AlP(110)", "family": "junctions of semiconductors and insulators", "design": {"substrate": "AlP", "film": "BiAlO3", "fit": 1}, "method": "One abrupt interface between two stoichiometric slabs in vacuum, at 0 K, with the film strained to the substrate. Indices are on the axes of each space group's standard setting. Each crystal was relaxed beforehand in r²SCAN+rVV10 in VASP. The learned potential PET-MAD ranked its faces and endings, and with D3 chose the arrangement, and but for magnetic metals and some other magnets set the film's thinning and inner displacements and each slab's far face, which DFT holds as they are. r²SCAN+rVV10 in our DFT code (PAW, 480 eV, dipole correction) relaxed up to 6 Å on each side of the interface, and the same atoms of each slab alone, for up to three pairs of endings. The values are those of the pair with the highest work of separation less the cost of its two cuts, which is the potential's less what the bare slabs gain in DFT. That pair's bare film is then compared, by its shape, with a table, made once beforehand, of the substrates that this library's calculations relaxed for the same cut of its face. Here the most like of them lies clearly above the lowest in a cell that tiles this one, of those with no more paired anions. So the film is also started from that lowest slab, strained to fit, and relaxed and run in the same way as the search's. It ends 0.21 J/m² lower, so the work of separation, the film's bare levels and the dipole are that film's. The field that carries the film's band edges to the interface in the joined cell is still fitted with the search's own film. Band edges are those of the unstrained bulk crystals in HSE06, plus any spin–orbit shift, lined up by the atoms' potentials in each slab's middle, and followed to the interface along any field there. The spin–orbit shifts of BiAlO₃ are HSE06's own, on that build. They're how far the whole zone's edges move, against the mean potential, when the coupling is turned on.", "check_against_measurements": {"summary": "The valence offsets were compared with published measurements on 103 pairs, whatever face was measured, and the conduction offsets on 40, many of them derived from measured gaps. They were 0.91 and 0.93 eV off (root mean square). Half of the valence offsets were within 0.38 eV, but 19 missed by over 1 eV, and the worst by 3.9 eV. Sorted afterwards, those with a face that is said to be made neutral by a partly filled plane, or with a warning of a field, did no better than predicting no change, and those with a gap of over 6 eV were about 1.2 eV off. The work and the dipole are unchecked. About a fifth of the library was added after this comparison: most of its magnets, ordered alloys and semimetals, every crystal of over 24 atoms, and those with Pr, Nd or a noble gas.", "properties": {"valence offset": {"bar": "missed, with a mean error in a change of 0.92 eV, against a bar of 0.35 and 1.76 for predicting no change", "least_change_taken_as_resolved": "0.95 eV"}, "conduction offset": {"bar": "missed, with a mean error in a change of 0.70 eV, against a bar of 0.35 and 1.42 for predicting no change", "least_change_taken_as_resolved": "0.95 eV"}}}, "known_limit": "Our DFT code often warns that a k-mesh, which is shifted off Γ, lacks the crystal's symmetry. For 107 bulk crystals with that warning, the HSE06 gaps were within 0.1 eV of VASP's. Its effect on the slabs is untested.", "warnings": ["Nothing tests how far the two crystals would react in time, or whether this interface could be grown. Other faces, endings or oxygen contents can give very different values."], "caution": "Some of these results are doubtful; see the notes after them.", "substrate": {"formula": "AlP", "space_group": "F-43m", "lattice_lengths_A": [5.464, 5.464, 5.464], "face": "(110)", "cells_in_the_ending": 1, "outer_planes_before_relaxing": "AlP, AlP at 1.9 Å", "on_the_relaxed_bare_face": "each element's outermost atom lies at a depth of 0.0 Å for P and 0.6 Å for Al", "hse06_gap_eV": 2.27, "r2scan_rvv10_gap_without_spin_orbit_coupling_eV": 1.86, "spin_orbit_coupling_included": false, "bare_ionisation_energy_eV": 6.29, "bare_electron_affinity_eV": 4.02}, "film": {"formula": "BiAlO3", "space_group": "R3c", "lattice_lengths_A": [5.351, 5.351, 13.242], "face": "(11-20)", "cells_in_the_ending": 1, "outer_planes_before_relaxing": "O₂, Bi₂Al₂O at 1.4 Å, O at 1.7 Å, O₄ at 2.8 Å (the cut goes through a plane of O₄, and leaves it partly filled, with O₂)", "on_the_relaxed_bare_face": "each element's outermost atom lies at a depth of 0.0 Å for Bi, 0.1 Å for O and 1.3 Å for Al", "note": "The lattice lengths are the unstrained crystal's, and the bare levels the strained film's.", "hse06_gap_eV": 3.56, "r2scan_rvv10_gap_without_spin_orbit_coupling_eV": 3.33, "spin_orbit_coupling_included": true, "bare_ionisation_energy_eV": null, "bare_electron_affinity_eV": null}, "fit": "1 cell of BiAlO₃(11-20) on 2 of AlP(110), with [1-10-1] along [001], in 42.2 Å² and 110 atoms; the film is strained by +2.1% and +1.1% in the plane and −0.7% along its normal", "values": {"valence_offset_eV": -1.78, "conduction_offset_eV": -0.49, "work_of_separation_J_per_m2": 2.09, "shortest_distance_across_A": 1.74, "interface_dipole_eV": null, "alignment": "staggered (type II), with the lower conduction edge in BiAlO₃ and the higher valence edge in AlP"}, "standard_errors": {}, "definitions": {"valence_offset_eV": "The film's valence edge less the substrate's.", "conduction_offset_eV": "The film's conduction edge less the substrate's.", "work_of_separation_J_per_m2": "The energy to part the interface into two relaxed slabs, with the film still strained.", "shortest_distance_across_A": "The shortest distance between an atom of the substrate and one of the film.", "interface_dipole_eV": "How far joining raises the film's levels against the substrate's, from where a common vacuum level puts them."}, "search": ["the learned potential PET-MAD, with D3's dispersion, relaxed 48 placings of 3 pairs of endings, and has a work of separation of 2.28 J/m² for this one, against its own bare slabs", "AlP ends, before relaxing and in one cell of its face, in AlP, AlP at 1.9 Å", "BiAlO₃ ends, before relaxing and in one cell of its face, in O₂, Bi₂Al₂O at 1.4 Å, O at 1.7 Å, O₄ at 2.8 Å (the cut goes through a plane of O₄, and leaves it partly filled, with O₂)"], "other_endings": ["with BiAlO₃ ending in O₂, Bi₂Al₂O at 1.4 Å, O at 1.6 Å, O₄ at 2.7 Å (the cut goes through a plane of O₄, and leaves it partly filled, with O₂), the search's own cells rank 0.20 J/m² behind in the same DFT, and that pair was taken no further", "with BiAlO₃ ending in O₂, Bi₂Al₂O at 1.2 Å, O at 1.5 Å, O₄ at 2.6 Å (the cut goes through a plane of O₄, and leaves it partly filled, with O₂), the search's own cells rank 0.26 J/m² behind in the same DFT, and that pair was taken no further"], "bonding": "shortest distance across 1.74 Å (O–Al, the film's atom first); contacts within 1.17 times their covalent radii and 0.7 Å of both atoms' shortest: O–Al 4.7 per nm² at 1.74–1.75 Å, Bi–P 4.7 per nm² at 2.74–2.78 Å", "structure": {"cell_A": [[0.0, 5.464, 0.0], [-7.727, 0.0, 0.0], [0.0, 0.0, 51.2]], "symbols": "Al P Al P Al P Al P Al P Al P Al P Al P Al P Al P Al P Al P Al P Al P Al P Al P Al P Al P Al P Al P O O O Bi Bi Al Al O O O O O O Bi Bi Al Al O O O O O O Bi Bi Al Al O O O O O O Bi Bi Al Al O O O O O O Bi Bi Al Al O O O O O O Bi Bi Al Al O O O O O O Bi Bi Al Al O O O", "substrate_atoms": 40, "positions_from_the_learned_potential_A": [[-1.94, 2.33, 7.47], [-3.87, 1.22, 6.86], [-3.86, 0.0, 8.88], [-1.93, 4.1, 8.98], [-1.93, 2.72, 10.91], [-3.86, 1.34, 10.88], [-3.86, 0.0, 12.82], [-1.93, 4.1, 12.82], [-1.93, 2.73, 14.75], [-3.86, 1.37, 14.75], [-3.86, 0.0, 16.69], [-1.93, 4.1, 16.69], [-1.93, 2.73, 18.62], [-3.86, 1.37, 18.62], [-3.87, 5.45, 20.54], [-1.93, 4.1, 20.54], [-1.93, 2.72, 22.48], [-3.86, 1.38, 22.43], [-3.88, 0.04, 24.35], [-1.93, 4.11, 24.37], [-5.8, 2.33, 7.47], [-0.0, 1.22, 6.86], [-0.0, 0.0, 8.88], [-5.8, 4.1, 8.98], [-5.79, 2.72, 10.91], [-7.73, 1.34, 10.88], [0.0, 0.0, 12.82], [-5.8, 4.1, 12.82], [-5.8, 2.73, 14.75], [0.0, 1.37, 14.75], [0.0, 0.0, 16.69], [-5.8, 4.1, 16.69], [-5.8, 2.73, 18.62], [0.0, 1.37, 18.62], [-7.72, 5.46, 20.54], [-5.8, 4.09, 20.55], [-5.8, 2.73, 22.5], [-7.73, 1.37, 22.45], [-7.71, 0.05, 24.38], [-5.8, 4.09, 24.4], [-0.1, 1.58, 44.12], [-3.52, 0.75, 44.34], [-5.94, 5.18, 43.44], [-6.09, 2.91, 43.08], [-2.12, 2.08, 43.58], [-7.59, 0.22, 42.86], [-4.23, 5.45, 42.93], [-1.65, 0.25, 42.56], [-4.1, 3.94, 41.96], [-7.16, 1.44, 41.62], [-7.48, 4.01, 41.81], [-4.07, 1.23, 41.61], [-1.89, 2.52, 40.6], [-2.04, 0.32, 40.32], [-5.78, 0.39, 40.18], [-3.84, 2.83, 40.48], [-0.0, 2.77, 40.38], [-5.71, 2.65, 40.02], [-0.05, 1.16, 39.16], [-3.6, 4.08, 39.11], [-3.69, 1.31, 39.0], [-0.04, 3.88, 38.87], [-5.76, 5.31, 37.89], [-6.0, 3.02, 37.69], [-2.14, 3.02, 37.7], [-0.02, 0.01, 37.69], [-3.89, 0.01, 37.7], [-1.89, 5.31, 37.5], [-3.9, 3.89, 36.52], [-7.48, 1.38, 36.44], [-7.48, 4.11, 36.3], [-3.9, 1.15, 36.22], [-1.89, 2.58, 35.23], [-2.14, 0.29, 35.03], [-6.0, 0.29, 35.05], [-3.88, 2.74, 35.04], [-0.02, 2.74, 35.04], [-5.76, 2.58, 34.84], [-0.04, 1.15, 33.86], [-3.62, 4.11, 33.78], [-3.62, 1.38, 33.64], [-0.04, 3.88, 33.56], [-5.76, 5.31, 32.58], [-6.0, 3.02, 32.38], [-2.14, 3.02, 32.39], [-0.02, 0.01, 32.38], [-3.89, 0.01, 32.38], [-1.89, 5.31, 32.19], [-3.86, 4.0, 31.04], [-7.5, 1.43, 31.19], [-7.51, 4.13, 30.91], [-3.88, 1.29, 31.06], [-1.89, 2.57, 29.8], [-2.03, 0.3, 29.83], [-5.86, 0.3, 29.85], [-3.88, 2.67, 29.69], [-7.7, 2.7, 29.69], [-5.77, 2.57, 29.56], [-0.01, 1.04, 28.72], [-3.83, 3.65, 27.95], [-3.78, 1.1, 28.61], [-0.01, 3.61, 27.93], [-5.8, 5.13, 27.41], [-5.79, 2.86, 26.92], [-1.94, 2.87, 26.81], [-0.02, 5.41, 27.33], [-3.85, 5.42, 27.3], [-1.92, 5.11, 27.31], [-7.71, 0.97, 25.87], [-3.87, 0.96, 25.83]], "relaxed_positions_A": [[-1.94, 2.33, 7.47], [-3.87, 1.22, 6.86], [-3.86, 0.0, 8.88], [-1.93, 4.1, 8.98], [-1.93, 2.72, 10.91], [-3.86, 1.34, 10.88], [-3.86, 0.0, 12.82], [-1.93, 4.1, 12.82], [-1.93, 2.73, 14.75], [-3.86, 1.37, 14.75], [-3.86, 0.0, 16.69], [-1.93, 4.1, 16.69], [-1.93, 2.73, 18.62], [-3.86, 1.37, 18.62], [-3.87, 5.46, 20.54], [-1.93, 4.1, 20.56], [-1.93, 2.73, 22.5], [-3.87, 1.38, 22.46], [-3.87, 0.06, 24.4], [-1.93, 4.11, 24.41], [-5.8, 2.33, 7.47], [-0.0, 1.22, 6.86], [-0.0, 0.0, 8.88], [-5.8, 4.1, 8.98], [-5.79, 2.72, 10.91], [-7.73, 1.34, 10.88], [0.0, 0.0, 12.82], [-5.8, 4.1, 12.82], [-5.8, 2.73, 14.75], [0.0, 1.37, 14.75], [0.0, 0.0, 16.69], [-5.8, 4.1, 16.69], [-5.8, 2.73, 18.62], [0.0, 1.37, 18.62], [-7.73, 5.46, 20.55], [-5.8, 4.09, 20.56], [-5.8, 2.74, 22.51], [-7.73, 1.37, 22.47], [-7.72, 0.08, 24.42], [-5.8, 4.1, 24.44], [-0.1, 1.55, 44.14], [-3.52, 0.72, 44.36], [-5.94, 5.15, 43.47], [-6.09, 2.88, 43.1], [-2.12, 2.05, 43.6], [-7.59, 0.19, 42.88], [-4.23, 5.42, 42.95], [-1.65, 0.22, 42.58], [-4.1, 3.91, 41.98], [-7.15, 1.41, 41.64], [-7.48, 3.98, 41.83], [-4.06, 1.2, 41.63], [-1.89, 2.5, 40.62], [-2.04, 0.29, 40.34], [-5.78, 0.36, 40.2], [-3.84, 2.8, 40.5], [-0.0, 2.74, 40.4], [-5.71, 2.62, 40.04], [-0.05, 1.13, 39.18], [-3.59, 4.05, 39.13], [-3.69, 1.28, 39.03], [-0.04, 3.86, 38.89], [-5.76, 5.28, 37.91], [-6.0, 2.99, 37.71], [-2.13, 2.99, 37.72], [-0.02, -0.02, 37.72], [-3.88, -0.02, 37.72], [-1.89, 5.28, 37.52], [-3.9, 3.86, 36.54], [-7.48, 1.35, 36.46], [-7.48, 4.08, 36.32], [-3.9, 1.12, 36.24], [-1.89, 2.55, 35.26], [-2.13, 0.26, 35.05], [-6.0, 0.26, 35.07], [-3.88, 2.71, 35.06], [-0.02, 2.71, 35.06], [-5.75, 2.55, 34.87], [-0.04, 1.12, 33.88], [-3.62, 4.08, 33.8], [-3.62, 1.35, 33.66], [-0.04, 3.86, 33.58], [-5.76, 5.28, 32.6], [-6.0, 2.99, 32.4], [-2.13, 2.99, 32.41], [-0.02, -0.02, 32.4], [-3.88, -0.02, 32.4], [-1.89, 5.28, 32.21], [-3.85, 3.98, 31.07], [-7.51, 1.42, 31.24], [-7.51, 4.11, 30.94], [-3.87, 1.28, 31.1], [-1.89, 2.55, 29.84], [-2.03, 0.28, 29.84], [-5.84, 0.29, 29.85], [-3.88, 2.66, 29.72], [-7.7, 2.68, 29.72], [-5.77, 2.55, 29.62], [-0.01, 1.01, 28.76], [-3.84, 3.63, 27.98], [-3.79, 1.07, 28.66], [-0.01, 3.59, 27.96], [-5.8, 5.12, 27.45], [-5.79, 2.83, 26.92], [-1.93, 2.85, 26.85], [-0.02, 5.39, 27.36], [-3.86, 5.4, 27.33], [-1.92, 5.1, 27.37], [-7.71, 0.98, 25.92], [-3.88, 0.97, 25.88]], "largest_force_eV_per_A": 0.024}, "notes_on_the_results": {"warnings": ["BiAlO₃'s bare levels, and so the dipole, are those of its partly filled plane, and may be far from a real surface's. So may the line-up, where the crystals hardly bond.", "Alone, the slab of BiAlO₃ has rearranged, moving an atom of Bi by 2.0 Å. Its bare levels are that slab's, and the work is measured against it.", "The joined cell is the search's own, and wasn't started again from the lower bare film, so it may not be the lowest. A lower one would have a higher work, and could have another line-up and dipole.", "The comparison with measurements had each search's own bare slabs and joined cell, so it doesn't test a work that is found this way.", "The comparison with measurements had no search of the whole zone, and took every spin–orbit shift from r²SCAN, so it doesn't test how the edges of BiAlO₃ are found here."], "why_null": "Values of bare_ionisation_energy_eV, bare_electron_affinity_eV and interface_dipole_eV that aren't known to be sound are left out."}, "run_times": ["structure search with the learned potential PET-MAD and D3 (110 atoms): 536 s on 16 vCPUs (AMD EPYC).", "r²SCAN+rVV10 potentials and edges of a bulk crystal in our DFT code, 2 runs (2 to 10 atoms): 5 to 12 s each on 16 vCPUs (AMD EPYC).", "HSE06 band edges of a bulk crystal in our DFT code, 2 runs (2 to 10 atoms): 4 to 10 s each on 16 vCPUs (AMD EPYC).", "r²SCAN+rVV10 relaxation of a slab in our DFT code, 7 runs (40 to 110 atoms): 38 to 506 s each on 16 vCPUs (Intel Xeon).", "r²SCAN+rVV10 single point of a slab in our DFT code, 7 runs (40 to 110 atoms): 20 to 91 s each on 16 vCPUs (AMD EPYC, Intel Xeon).", "r²SCAN+rVV10 relaxation of the film that starts from the table's slab in our DFT code (70 atoms): 83 s on 16 vCPUs (Intel Xeon).", "r²SCAN+rVV10 single point of the film that starts from the table's slab in our DFT code (70 atoms): 36 s on 16 vCPUs (Intel Xeon).", "HSE06 band edges of AlP, at listed points and over the zone, in our DFT code (2 atoms): 7 s on 16 vCPUs (Intel Xeon).", "HSE06 band edges of BiAlO₃, at listed points and over the zone, in our DFT code (10 atoms): 27 s on 16 vCPUs (AMD EPYC).", "HSE06 band edges of BiAlO₃ over the zone, without and with spin–orbit coupling, each started from r²SCAN, in our DFT code (10 atoms): 549 s on 16 vCPUs (Intel Xeon)."]}